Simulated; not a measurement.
{"formula": "Mo8Mn", "space_group": "I4/mmm", "property": "altermagnetism and spin splitting", "method": {"name": "r²SCAN", "program": "dft", "known_error": "Its classing of a given order agreed with a second analysis for all 137 antiferromagnets in our tests, so it is as sure as the calculated order and structure."}, "notes": ["The remaining notes are on the crystal's structure and ground state.", "r²SCAN can give a metal moments that are too large, or that the real one lacks, and can choose the wrong order."], "values": {"is_altermagnet": false, "largest_spin_moment_within_a_sphere_μB": 3.34}, "structure": {"cell": {"a": 9.4, "c": 3.142}, "sites": [["Mo", "8h", 0.3324, 0.3324, 0], ["Mo", "8i", 0.3304, 0, 0], ["Mn", "2a", 0, 0, 0]], "relaxed_in": "r²SCAN", "starting_structure": "a guess, made by putting other elements into a known structure and scaling its cell"}, "ground_state": {"method": "r²SCAN", "program": "dft", "energy_above_hull_meV_per_atom": 47, "magnetic_order": "antiferromagnetic"}, "notes_on_the_results": {"notes": ["In the calculated order, spins are parallel out to 6.28 Å, and opposed in all of the Mn–Mn pairs at 6.83 Å and in all at 8.15 Å. The real crystal's pattern can be another.", "It isn't an altermagnet, since a translation takes one spin's atoms to the other's, which makes the two spins' bands the same at every k-point. None of the orders that were searched is one."]}}